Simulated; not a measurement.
{"property": "nucleation of a metal on a surface: a small cluster", "metal": "Nb", "atoms": 2, "substrate": "Mo(110), with half a layer of O in threefold hollows (2×1)", "series": ["Nb clusters on Mo(110), with half a layer of O in threefold hollows (2×1), by the number of atoms", "Clusters of 2 atoms on Mo(110), with half a layer of O in threefold hollows (2×1), by the metal", "Clusters of 2 Nb atoms, by the substrate"], "slab": "The slab was cut from the bulk crystal, with 4 atomic layers. The lowest 2 are held at the bulk's places. Its cell has 72 atoms. The pattern of O is borrowed from W(110).", "method": "Plane-wave PAW DFT, with a dipole correction, a 3×3 k-mesh and 0.15 eV of Gaussian smearing, from which the energies are extrapolated to none. r²SCAN+rVV10 (cutoff 570 eV) chose the structures. RPBE (510 eV) and PBEsol (510 eV) relaxed those again wherever they give a value, with no wider search. All are on r²SCAN+rVV10's lattice. In the DFT code each final energy had a search for lower electronic states with collinear spins, which doesn't try every magnetic order. There is no spin–orbit, zero-point or thermal term, and no vibrations were calculated. The free atom is in each method's lowest state, which needn't be the real atom's.", "search": "The learned potentials PET-MAD-S v1.6.0 and PET-OMat-S v1.0.0 (with D3) and a third one relaxed 486 random, grown and altered starts, some of them as deep as the lone adatom, and any that split or came within 4.3 Å of its periodic image was dropped. r²SCAN+rVV10 at 450 eV on a 2×2 k-mesh shifted off Γ began to relax 11 of their low structures, and went on with 2, of which 1 had the full settings. A potential also chose some of the relaxations' steps, but every structure here ends on DFT's own forces (at most 0.06 eV/Å, or 0.08 in the other relaxed methods). The lone adatom was relaxed from a structure that another search had found. In RPBE the lone adatom is a lower one, at another site or spin than the one that is printed, from a separate search for its diffusion in the same cell. The clusters had no such search, so that is left out of the agreement on the binding's sign.", "definitions": "On the learned potentials most of this metal's clusters break bonds of this surface, so flat and heaped ones aren't compared. The energies are of the lowest structure that was met by relaxing clusters onto the surface, and include any reaction, so the binding against free atoms is only a lower bound. A positive binding is a gain.", "known_errors": "This method missed our own marks against measurements. In r²SCAN+rVV10, dimers' binding on metals had a median error of 47% (0.09 eV; always guessing the measured median gives 34%), too strong in 6 of 14, with the right sign in 10 of 11 changes over 0.1 eV. Lone atoms' binding, nearly all on metals, had a median error of 26% (0.53 eV; always guessing the measured median gives 15%), too strong in 21 of 26, with the right sign in 48 of 62 changes over 0.1 eV. Whether the flat cluster of six is the lower gave the observed wetting in 50 of 59 pairs, and wrongly said 'wets' in 9 and 'does not wet' in 0, while guessing that metals alone are wetted gets 50. No nitride, silica or passivated face was among these. A search of twice the effort from another seed, on 5 random pairs of this sort, ended over 0.1 eV lower for 3 of 10 structures and as much higher for 1 (by at most 0.6 eV, or 4% of that one's binding against free atoms).", "doubts": ["Some of these results are doubtful; see the notes after them."], "energies_eV": {"binding per atom, against lone adatoms": {"r²SCAN+rVV10": 0.91, "RPBE": 0.87, "PBEsol": 1.01}, "energy per atom over the bulk metal": {"r²SCAN+rVV10": 0.13, "RPBE": 0.04, "PBEsol": 0.22}, "binding per atom, against free atoms": {"r²SCAN+rVV10": 6.63, "RPBE": 6.35, "PBEsol": 7.48}}, "agreement_on_the_sign": {"binding per atom, against lone adatoms": "all 2 methods agree"}, "structures_in_r²SCAN+rVV10": {"surface_cell_ang": [[10.89, 0.0], [-3.63, 10.27]], "lowest": {"shape": "a line", "distances_between_neighbours_ang": [2.98], "each_atom's_nearest_in_the_slab_ang": ["O 1.90, O 1.92, O 2.02", "O 1.93, O 2.06"], "heights_over_the_clean_slab's_highest_atom_but_H_ang": [0.95, 0.9], "slab_bonds_parted": {"Mo–O": 4}, "largest_move_of_a_slab_atom_but_H_ang": 4.36, "bader_charge_e": 2.99, "atoms'_Hirshfeld_moments_muB": [0.0, 0.0], "moment_of_the_cell_muB": 0.0, "work_function_eV": 4.4, "binding_within_the_cluster_lifted_off_and_frozen_eV": 1.51, "binding_of_that_frozen_cluster_to_the_slab_eV": 11.76, "distance_to_its_periodic_image_ang": 9.2, "atoms_from_its_middle_ang": ["Nb 0.97 1.13 0.03", "Nb -0.97 -1.13 -0.03"], "nearest_slab_atoms_ang": ["O 2.83 1.04 -0.33", "O -0.05 0.03 1.21", "O 0.80 3.02 -0.66", "O -2.73 -1.93 -0.72", "Mo 0.22 -0.22 -2.12", "Mo -2.49 -0.24 -2.08", "Mo 2.23 2.30 -2.14", "Mo -1.46 -2.92 -2.09", "Mo -0.64 2.39 -2.12", "Mo 3.09 -0.26 -1.95", "Mo 1.14 -2.69 -1.98"]}}, "lone_adatom": {"binding_against_the_free_atom_eV": {"r²SCAN+rVV10": 5.72, "RPBE": 5.48, "PBEsol": 6.47}, "in_r²SCAN+rVV10": {"each_atom's_nearest_in_the_slab_ang": ["O 1.92, O 2.14"], "heights_over_the_clean_slab's_highest_atom_but_H_ang": [0.73], "slab_bonds_parted": {"Mo–O": 3}, "largest_move_of_a_slab_atom_but_H_ang": 1.67, "bader_charge_e": 1.46, "atoms'_Hirshfeld_moments_muB": [0.0], "moment_of_the_cell_muB": 0.0, "work_function_eV": 4.39}}, "free_atom's_unpaired_electrons": {"r²SCAN+rVV10": 5.0, "RPBE": 5.0, "PBEsol": 5.0}, "bulk_metal_cohesive_energy_eV": {"r²SCAN+rVV10": 6.76, "RPBE": 6.39, "PBEsol": 7.7}, "clean_slab_in_r²SCAN+rVV10": {"work_function_eV": 5.16}, "notes_on_the_results": {"doubts": ["Under the lone adatom, a slab atom over 4.5 Å away moved by 1.0 Å, so its energy may include a change of the surface itself.", "On the learned potentials, bonds of the slab parted under 100% of the clusters of four that were let down on it. Such structures are many, so a lower one may well have been missed, for the lone adatom too.", "The program questioned the state or energy of the free atom in PBEsol (fractionally_occupied_shell)."]}, "run_times": ["relaxations with a learned potential, and not DFT, 3 runs (73 to 74 atoms): 5 to 16 s each on one shared H100.", "search for a cluster's structures on the learned potential PET-MAD-S v1.6.0, 2 runs (73 to 74 atoms): 316 to 362 s each on 8 vCPUs (AMD EPYC, Intel Xeon).", "search for a cluster's structures on the learned potential PET-OMat-S v1.0.0, 2 runs (73 to 74 atoms): 410 to 695 s each on 8 vCPUs (AMD EPYC, Intel Xeon).", "r²SCAN+rVV10 points of a first look at a cluster, in the DFT code, 9 runs (73 to 74 atoms): 10 to 13 s each on one H100.", "r²SCAN+rVV10 points of a first look at a cluster (first steps chosen on PET-MAD-S v1.6.0, corrected to them), in the DFT code, 7 runs (73 to 74 atoms): 17 to 18 s each on one H100.", "r²SCAN+rVV10 points of a first look at a cluster (first steps chosen on PET-OMat-S v1.0.0, corrected to them), in the DFT code, 3 runs (73 to 74 atoms): 17 to 20 s each on one H100.", "r²SCAN+rVV10 points that relax a cluster, with the search for lower states, in the DFT code, 2 runs (73 to 74 atoms): 41 to 63 s each on one H100.", "search for a cluster's structures at the lone adatom's depth, on the learned potential PET-MAD-S v1.6.0 (74 atoms): 115 s on 16 vCPUs (AMD EPYC).", "search for a cluster's structures at the lone adatom's depth, on the learned potential PET-OMat-S v1.0.0 (74 atoms): 182 s on 16 vCPUs (AMD EPYC).", "RPBE points that relax a cluster, with the search for lower states, in the DFT code, 2 runs (73 to 74 atoms): 28 to 30 s each on one H100.", "PBEsol points that relax a cluster, with the search for lower states, in the DFT code, 2 runs (73 to 74 atoms): 31 to 33 s each on one H100.", "r²SCAN+rVV10 single points of a cluster lifted off its slab, with the search for lower states, in the DFT code (2 atoms): 22 s on one H100.", "r²SCAN+rVV10 relaxation of a clean slab (72 atoms): 692 s on 16 vCPUs (AMD EPYC).", "test of whether clusters break a slab's bonds, on the learned potential PET-MAD-S v1.6.0 (76 atoms): 256 s on 4 vCPUs (AMD EPYC).", "test of whether clusters break a slab's bonds, on the learned potential PET-OMat-S v1.0.0 (76 atoms): 165 s on 4 vCPUs (Intel Xeon).", "drawing of a cluster's random starts, 5 runs (73 to 75 atoms): 3 to 4 s each on 4 vCPUs (AMD EPYC, Intel Xeon).", "r²SCAN+rVV10 points that relax a cluster, with the search for lower states (first steps chosen on PET-MAD-S v1.6.0, corrected to them), in the DFT code, 2 runs (73 atoms): 55 to 63 s each on one H100.", "RPBE relaxation of a clean slab, 2 runs (72 atoms): 84 to 401 s each on 16 vCPUs (AMD EPYC).", "RPBE points that relax a cluster, with the search for lower states (first steps chosen on PET-MAD-S v1.6.0, corrected to them), in the DFT code (73 atoms): 33 s on one H100.", "PBEsol relaxation of a clean slab, 2 runs (72 atoms): 57 to 295 s each on 16 vCPUs (AMD EPYC).", "PBEsol points that relax a cluster, with the search for lower states (first steps chosen on PET-MAD-S v1.6.0, corrected to them), in the DFT code (73 atoms): 67 s on one H100.", "r²SCAN+rVV10 single point of a clean slab, with the search for lower states, in the DFT code (72 atoms): 1,004 s on 16 vCPUs (Intel Xeon).", "r²SCAN+rVV10 states of a free atom in the DFT code (1 atoms): 95 s on 8 vCPUs (AMD EPYC).", "r²SCAN+rVV10 relaxation of a bulk metal in the DFT code (1 atoms): 14 s on 8 vCPUs (AMD EPYC).", "RPBE single point of a clean slab, with the search for lower states, in the DFT code (72 atoms): 368 s on 16 vCPUs (AMD EPYC).", "RPBE states of a free atom in the DFT code (1 atoms): 28 s on 8 vCPUs (AMD EPYC).", "RPBE relaxation of a bulk metal in the DFT code (1 atoms): 11 s on 8 vCPUs (AMD EPYC).", "PBEsol single point of a clean slab, with the search for lower states, in the DFT code (72 atoms): 280 s on 16 vCPUs (AMD EPYC).", "PBEsol states of a free atom in the DFT code (1 atoms): 17 s on 8 vCPUs (AMD EPYC).", "PBEsol relaxation of a bulk metal in the DFT code (1 atoms): 14 s on 8 vCPUs (AMD EPYC)."]}